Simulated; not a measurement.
{"property": "how strain changes a point defect's energies", "host": "polar orthorhombic HfO2", "formula": "HfO2", "defect": "Sc on a site of Hf paired with Sc on a site of Hf", "symbol": "Sc_Hf–Sc_Hf", "method": "Plane-wave PAW DFT in our DFT code, in a supercell of 144 sites with one k-point away from Γ, Gaussian smearing of 0.01 eV and no symmetry, at 0 K and without vibrations, dispersion or spin–orbit coupling. Each charge starts from its own lowest site, structure and spin, which a search of many sites, rebonded shapes and random moves had found in r²SCAN and HSE06, without strain and with an older build. HSE06 relaxed the atoms to 0.005 eV/Å without strain, and to 0.01 at each strain of the series. DD-r²SCAN and r²SCAN each moved the atoms again, without strain. Each method has its own lattice and elastic constants, and its cutoff's middle is 510 eV in HSE06, 570 eV in DD-r²SCAN and 570 eV in r²SCAN. DD-r²SCAN is a dielectric-dependent global hybrid on r²SCAN, whose 21.2% of exact exchange is the inverse of r²SCAN's optical permittivity. Each relaxed cell was searched for lower electronic states. A strained one starts from the unstrained structure and magnetic order, so another form may come lower under strain. Dipoles come from the stress less the perfect supercell's, averaged over the defect's own symmetry. Charged formation energies have Kumagai and Oba's correction, with r²SCAN's static permittivity and its slope in the strain. Their dipoles take the band edge's own slope, in place of the program's estimated offset.", "known_error": "Against measurements, and as a share of their mean size, HSE06 missed the volumes of 12 dopants in Si, Ge, GaAs and diamond by 20% on average, the pressure shifts of 16 levels in Si, Ge, GaAs and InP by 19%, and the traceless dipoles of 6 defects in Si and diamond by 26%, with every clear sign right. Most of those levels' shifts are largely the band's own. No other host was checked, and so no oxide or nitride.", "definitions": "Strain and stress are positive in tension. The conventional cell's a lies along x and its b in the plane of x and y, and tensors are listed as xx, yy, zz, yz, xz and xy. The elastic dipole is minus the formation energy's slope in the strain, with the atoms' chemical potentials fixed. The relaxation volume is that energy's slope in the pressure, where 1 Å³ is 6.24 meV/GPa. It's the crystal's change of volume at a fixed number of sites. An atom's listed neighbours are only its nearest, and may leave out bonds that are over about a tenth longer. A charged defect's values depend on where its electrons go, and have the Fermi level tied to the valence band's top unless they name the conduction band. Where a strain splits either edge, dipoles and slopes take its mean, while the series takes the highest valence state and the lowest conduction one. Under biaxial strain the crystal is a film on the named plane with a free face, and under uniaxial stress a bar along the named direction with free sides, both by linear elasticity. The values hold only for the printed form and its copies under the host's symmetry. Any form on an unlike site or along an unlike bond wasn't strained, though it can lie close in energy and have slopes of the other sign.", "notes": ["At the charge -2: In the search this pair lay above its separated parts at every Fermi level, so it isn't bound, and would last only while they can't move.", "By the search it can also take the charge +1, at which it wasn't strained."], "host_crystal": {"space_group": "Pca2_1", "a_b_c_Å": {"HSE06": [5.245, 5.034, 5.061], "DD-r²SCAN": [5.226, 5.017, 5.043], "r²SCAN": [5.246, 5.03, 5.059]}, "volume_per_atom_Å3": {"HSE06": 11.14, "DD-r²SCAN": 11.02, "r²SCAN": 11.12}, "bulk_modulus_GPa": {"HSE06": 222, "DD-r²SCAN": 235, "r²SCAN": 223}, "elastic_constants_in_HSE06_GPa": {"C11": 384, "C12": 146, "C13": 108, "C22": 425, "C23": 134, "C33": 416, "C44": 100, "C55": 93, "C66": 137}, "band_gap_eV": {"HSE06": 6.09, "DD-r²SCAN": 6.9, "r²SCAN": 4.94}, "gap_under_pressure_meV_per_GPa": {"HSE06": 8.8, "DD-r²SCAN": 11.3, "r²SCAN": 11.1}, "dipole_to_add_per_unit_charge_for_the_conduction_band_in_HSE06_eV": [-0.1, 2.9, 3.4, 0.0, 0.0, 0.0]}, "states": [{"charge": 0, "net_spin_μB": 0, "structure_in_HSE06": {"point_group_within_0.1_Å": "1", "in_words": "One Sc has 7 O at 2.01 to 2.26 Å, and lies 0.28 Å from a site of Hf, which in the perfect crystal has 7 neighbours at a mean 2.15 Å. One Sc has 6 O at 2.10 to 2.19 Å and 1 O at 2.39 Å, and lies on a site of Hf, which in the perfect crystal has 7 neighbours at a mean 2.15 Å. The host's other largest moves are O by 0.92 Å and O by 0.38 Å.", "nearest_atoms_Å": ["Sc 1.34 -1.51 -0.05", "Sc -1.34 1.51 0.05", "O -2.75 2.34 1.21", "O -1.31 -0.24 -0.98", "O -0.07 2.70 1.19", "O -0.13 -2.40 1.15", "O 2.94 -0.37 -0.85", "O -0.23 2.64 -1.39", "O 2.38 -2.82 -1.38", "O 2.52 -2.81 1.17", "O 1.84 -0.40 1.72", "O 0.11 0.07 -0.92", "O -0.79 0.32 1.79", "O -2.92 2.28 -1.36", "O -0.30 -2.52 -1.46"]}, "Bader_charges_and_volumes_in_HSE06": "Sc +2.15 e and 8.2 Å³; Sc +2.18 e and 8.2 Å³; the perfect host's Hf +2.78 e and 9.7 Å³; the perfect host's O -1.39 e and 11.9 Å³", "elastic_dipole_eV": {"HSE06": [-1.2, 6.8, 10.1, 0.2, -2.3, -0.3], "DD-r²SCAN": [-1.4, 7.1, 10.5, 0.4, -2.5, -0.5], "r²SCAN": [-1.3, 7.0, 10.3, 0.3, -2.5, -0.6]}, "relaxation_volume_Å3": {"HSE06": 3.6, "DD-r²SCAN": 3.6, "r²SCAN": 3.7}, "slopes_of_the_formation_energy": {"meV_per_%_of_biaxial_strain": {"(0 0 1)": {"HSE06": 2, "DD-r²SCAN": 6, "r²SCAN": 5}}, "meV_per_%_of_strain_under_uniaxial_stress": {"[1 0 0]": {"HSE06": 49, "DD-r²SCAN": 55, "r²SCAN": 53}}}}, {"charge": -2, "net_spin_μB": 0, "structure_in_HSE06": {"point_group_within_0.1_Å": "1", "in_words": "One Sc has 7 O at 2.06 to 2.34 Å, and lies on a site of Hf, which in the perfect crystal has 7 neighbours at a mean 2.15 Å. One Sc has 7 O at 2.06 to 2.30 Å, and lies on a site of Hf, which in the perfect crystal has 7 neighbours at a mean 2.15 Å.", "nearest_atoms_Å": ["Sc 1.48 0.00 1.25", "Sc -1.48 0.00 -1.25", "O 0.60 1.71 0.53", "O -0.59 1.69 -2.02", "O -0.10 -1.03 -0.06", "O 0.07 -0.99 2.51", "O -2.04 1.00 0.58", "O 3.24 1.01 0.50", "O -3.24 1.01 -2.04", "O 2.03 1.00 3.11", "O -2.55 -1.40 -2.57", "O 2.57 -1.40 -0.04", "O -2.73 -1.38 -0.01", "O 2.72 -1.39 2.52", "O 0.14 -1.03 -2.60"]}, "Bader_charges_and_volumes_in_HSE06": "Sc +2.18 e and 8.3 Å³; Sc +2.18 e and 8.3 Å³", "elastic_dipole_eV": {"HSE06": [-1.2, 6.0, 5.1, 0.1, 0.0, 0.0], "DD-r²SCAN": [-0.7, 6.5, 5.5, 0.0, 0.0, -0.1], "r²SCAN": [-0.8, 6.0, 5.4, 0.0, 0.0, -0.1]}, "relaxation_volume_Å3": {"HSE06": 2.2, "DD-r²SCAN": 2.5, "r²SCAN": 2.4}, "relaxation_volume_with_the_Fermi_level_at_the_conduction_band_Å3": {"HSE06": -0.6, "DD-r²SCAN": -1.2, "r²SCAN": -1.2}, "slopes_of_the_formation_energy": {"meV_per_%_of_biaxial_strain": {"(0 0 1)": {"HSE06": -19, "DD-r²SCAN": -25, "r²SCAN": -20}}, "meV_per_%_of_strain_under_uniaxial_stress": {"[1 0 0]": {"HSE06": 38, "DD-r²SCAN": 37, "r²SCAN": 36}}}}], "levels": [{"transition": "(0/-2)", "notes": ["These charges' lowest forms are different centres, on unlike sites, along unlike axes or with their parts exchanged. So this level and its shifts hold only if the defect can move from one to the other."], "above_the_valence_band_eV": {"HSE06": 1.33, "DD-r²SCAN": 1.61, "r²SCAN": 0.46}, "growth_of_its_distance_from_the_valence_band_meV_per_GPa": {"HSE06": -4, "DD-r²SCAN": -4, "r²SCAN": -4}, "growth_of_its_distance_from_the_conduction_band_meV_per_GPa": {"HSE06": 13, "DD-r²SCAN": 15, "r²SCAN": 15}}], "agreement_of_the_methods": "Each of the defect's volumes and slopes has 3 methods. Of the 8 that aren't close to zero, they agree on every sign, and their range is a median 13% of the largest size. They agree on the order of the charges' volumes. With r²SCAN in VASP at 600 eV, on the same lattice, elastic constants and k-points, the relaxation volume of the charge 0 is 3.9 Å³ against 3.7, which differs by 2% of the host's volume per atom. Its dipole's components change by up to 0.4 eV and its principal values by 0.3, of at most 10.8.", "series_in_HSE06": {"hydrostatic_pressure": {"volume_change_%": [-1.5, 0.0, 1.5], "pressure_GPa": [3.48, 0.0, -3.15], "band_gap_eV": [6.121, 6.085, 6.062], "charge_0": {"change_in_formation_energy_meV": [71, 0, -78], "mean_distance_from_Sc_to_its_5_nearest_O_Å": [2.081, 2.087, 2.092], "mean_distance_from_Sc_to_its_6_nearest_O_Å": [2.131, 2.138, 2.145]}, "charge_-2": {"change_in_formation_energy_meV": [47, 0, -44], "mean_distance_from_Sc_to_its_6_nearest_O_Å": [2.148, 2.156, 2.163], "mean_distance_from_Sc_to_its_7_nearest_O_Å": [2.169, 2.182, 2.196]}, "(0/-2)_between_different_centres_above_the_valence_band_eV": [1.32, 1.333, 1.349]}, "biaxial_strain_on_(0 0 1)": {"strain_%": [-2.0, -1.0, 0.0, 1.0, 2.0], "stress_GPa": [-10.51, -5.04, 0.0, 4.52, 8.34], "volume_change_per_unit_strain": 1.42, "band_gap_eV": [6.093, 6.098, 6.085, 6.081, 6.102], "rise_of_the_valence_top_beyond_its_mean_slope_meV": [17, -2, 0, -3, -18], "charge_0": {"change_in_formation_energy_meV": [-37, -10, 0, -4, -18], "mean_distance_from_Sc_to_its_5_nearest_O_Å": [2.08, 2.083, 2.087, 2.089, 2.09], "mean_distance_from_Sc_to_its_6_nearest_O_Å": [2.125, 2.132, 2.138, 2.143, 2.146]}, "charge_-2": {"change_in_formation_energy_meV": [-30, 15, 0, -25, -48], "mean_distance_from_Sc_to_its_6_nearest_O_Å": [2.142, 2.149, 2.156, 2.161, 2.163], "mean_distance_from_Sc_to_its_7_nearest_O_Å": [2.158, 2.17, 2.182, 2.195, 2.209]}, "(0/-2)_between_different_centres_above_the_valence_band_eV": [1.336, 1.345, 1.333, 1.322, 1.318]}, "uniaxial_stress_along_[1 0 0]": {"strain_%": [-1.0, 0.0, 1.0], "stress_GPa": [-3.36, 0.0, 3.11], "volume_change_per_unit_strain": 0.54, "band_gap_eV": [6.071, 6.085, 6.102], "charge_0": {"change_in_formation_energy_meV": [-52, 0, 46], "mean_distance_from_Sc_to_its_5_nearest_O_Å": [2.087, 2.087, 2.086], "mean_distance_from_Sc_to_its_6_nearest_O_Å": [2.137, 2.138, 2.138]}, "charge_-2": {"change_in_formation_energy_meV": [-41, 0, 36], "mean_distance_from_Sc_to_its_6_nearest_O_Å": [2.156, 2.156, 2.155], "mean_distance_from_Sc_to_its_7_nearest_O_Å": [2.177, 2.182, 2.187]}, "(0/-2)_between_different_centres_above_the_valence_band_eV": [1.338, 1.333, 1.328]}}, "run_times": ["HSE06 relaxation and search for lower states of the perfect supercell, in our DFT code (144 atoms): 43 s on one H200.", "HSE06 relaxation and search for lower states, in our DFT code, 2 runs (144 atoms): 41 to 42 s each on one H100.", "HSE06 relaxations and searches for lower states under strain of the perfect supercell, in our DFT code, 3 runs (144 atoms): 71 to 142 s each on one H200.", "HSE06 relaxations and searches for lower states under strain, in our DFT code, 2 runs (144 atoms): 267 to 282 s each on one H100.", "DD-r²SCAN relaxation and search for lower states of the perfect supercell, in our DFT code (144 atoms): 57 s on one H100.", "DD-r²SCAN relaxation and search for lower states, in our DFT code, 2 runs (144 atoms): 53 to 54 s each on one H100.", "r²SCAN relaxation and search for lower states of the perfect supercell, in our DFT code (144 atoms): 171 s on 16 vCPUs (AMD EPYC).", "r²SCAN relaxation and search for lower states, in our DFT code, 2 runs (144 atoms): 236 to 480 s each on 16 vCPUs (AMD EPYC 9755, Intel Xeon Platinum 8124M)."]}